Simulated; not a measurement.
{"reaction": "Ir(acac)(CO) + H2O → IrH(acac)(OH)(CO)", "what": "Oxidative addition in the gas: the metal inserts into the O–H bond of H2O.", "abbreviations": {"acac": "acetylacetonate, C5H7O2"}, "about": "One reaction of two uncharged molecules in the gas. The first is a precursor for atomic layer or chemical vapour deposition, a fragment of one or the product of its earlier exchanges, and the other a co-reactant, etchant, by-product or radical that it may meet. Such reactions run where doses overlap, and are only analogues of those on a surface. The reaction was listed by rule, so the same pair may react faster in another way, and its molecules may never have been made. Each is taken as a monomer, though some, such as BH3 and many of Al's, dimerise. Formulas show which atoms are joined, and no multiple bonds.", "method": {"program": "PySCF 2.15.1, in Gaussian basis sets with density fitting. Elements beyond Kr have scalar-relativistic core potentials, and lighter ones no relativity.", "search": "The learned potential OrbMol-v2 searched each molecule's shapes, conformers and spins. It sought the path from random guesses with the bonds half made, and by drawing the free molecules together, and followed each saddle down on both sides. Isomers of one complex are taken to interconvert freely.", "structures": "The lowest few forms of each molecule and the lowest path's saddles were relaxed in ωB97X-D3(BJ), in def2-TZVP with def2-SVP on C and H. So were that path's intermediates, and the reactants' complex and the deepest one where the potential binds them by over 34 kJ/mol, in one whole spin. That functional also gave the harmonic vibrations (by finite differences), the dipoles, the Mayer bond orders and the Hirshfeld charges, whose free atoms are spherical, spin-restricted Hartree–Fock ones.", "energies": "Single points on those structures in def2-TZVPD, with no counterpoise correction. ωB97M-V is the main method, and each molecule has the spin that is lowest in it. Open shells are unrestricted, and so is a singlet saddle, pair's complex or molecule with a partly filled d shell, where ωB97X-D3(BJ) finds that lower. Those states were tested for stability only in that functional, from which the others start. The d⁰ molecules of Cr, Ru and Os were tested too, unless a doubt says otherwise, but are taken as open shells only where all four functionals prefer that by 8 kJ/mol or more, since exact exchange favours it. Other singlet molecules are restricted and untested. r²SCAN has no exact exchange, and usually puts barriers too low. Spin–orbit coupling is left out, but for the levels of free O, OH and halogen atoms, which are from separate first-order PBE0 runs in our DFT code.", "thermal_terms": "Ideal gases at 1 bar, of rigid rotors with unscaled harmonic vibrations, each in one conformer. The entropy of modes under about 100 cm⁻¹ is damped by Grimme's formula. All the methods share these terms.", "rates": "Transition-state theory from the free reactants over each saddle, with Eckart's tunnelling. That is in series with their meeting, as hard spheres 5 Å across, and with the products' parting, by detailed balance with such a meeting (or for a single product, with its falling apart at kT/h). They're forward rates, in the limit of high pressure, with any complex in a steady state. An error of 10 kJ/mol changes one eightfold at 300 °C. The shared entropies' error can be tenfold too, and isn't in the spread."}, "known_errors": ["Against measurements on small molecules, ωB97M-V missed three of our five marks. Its reaction enthalpies are off by 7 kJ/mol on average (8%) in 27 cases with no transition metal, which passed, and by 20 (24%) in 14 with one, which missed. Its 16 rates of abstraction are off threefold on average, which passed. Its 12 other rates are off twentyfold, and their changes between like cases by 106%, which missed. The worst are its only two of transition metals: Ti(NMe2)4 with NH3 is ten million times too slow, for no known reason, and Fe(CO)4 with H2, which changes spin, 20,000 times too fast. Its 20 activation energies are off by 7 kJ/mol (42%), which missed. In that order CCSD(T), which lacks that Ti case, is off by 6%, 16%, elevenfold, eightfold and 21%. Four more cases have no calculated rate. Nearly all the rates are of silanes and germanes, and none is of Mo, W, Ru, Rh or Ir, nor of an exchange between centres, a silylation, an addition to an oxo or a transfer of O.", "In 47 random cases with a rate, most of them small, a separate search from other random starts gave one over ten times higher in 1 (2%), by 300,000 times, and over ten times lower in 2.", "DFT refines only the potential's lowest saddle for a stage, unless that fails. "], "molecules": {"Ir(acac)(CO)": {"spin": "singlet", "charges_e": ["Ir +0.11"], "dipole_D": 4.44, "symmetry_number": 1}, "H2O": {"spin": "singlet", "reacting_bonds": ["O–H 0.96 Å, order 1.00"], "dipole_D": 2.05, "symmetry_number": 2}, "IrH(acac)(OH)(CO)": {"spin": "singlet", "reacting_bonds": ["Ir–O 1.95 Å, order 0.94", "Ir–H 1.53 Å, order 0.97"], "charges_e": ["Ir +0.28"], "dipole_D": 5.38, "symmetry_number": 1}}, "the_parted_bond_in_the_product": "O–H 2.88 Å, order 0.03", "reaction_enthalpy_at_298_K_kJ_mol": {"ωB97M-V": -117.1, "PW6B95-D3(BJ)": -107.7, "PBE0-D3(BJ)": -114.7, "r²SCAN-D4": -131.6, "range": "23.9 kJ/mol, 20% of their mean size", "signs": "agree"}, "of_which_zero_point_kJ_mol": 5.1, "reaction_entropy_at_298_K_J_mol_K": -150.1, "ωB97M-V_reaction_free_energy_at_1_bar_kJ_mol": {"100 °C": -60.8, "200 °C": -45.6, "300 °C": -30.6, "400 °C": -15.7}, "paths": [{"whole_spin": "singlet", "tries": 88, "path": "The lowest found. A lower one may exist.", "stages": [{"saddle_between": "the reactants' complex and the product, by descents on the potential, whose saddle is like this one", "imaginary_mode_cm-1": "1151i", "enthalpy_over_the_free_reactants_at_298_K_kJ_mol": {"ωB97M-V": -46.4, "PW6B95-D3(BJ)": -44.3, "PBE0-D3(BJ)": -52.9, "r²SCAN-D4": -70.2, "range": "25.9 kJ/mol, 48% of their mean size", "signs": "agree"}, "of_which_zero_point_kJ_mol": -0.2, "entropy_at_298_K_J_mol_K": -153.5, "parting": ["O–H 1.41 Å, order 0.31"], "forming": ["Ir–O 2.06 Å, order 0.68", "Ir–H 1.60 Å, order 0.72"], "charge_on_the_first_reactants_atoms_e": 0.07, "structure_Å": "Ir 0.00 0.00 0.00; C -0.82 -3.78 -1.87; H -1.21 -3.38 -2.82; H -0.22 -4.68 -2.08; H -1.69 -4.06 -1.26; C -0.04 -2.71 -1.16; O -0.72 -1.65 -0.91; C 1.31 -2.93 -0.84; H 1.74 -3.88 -1.15; C 2.15 -2.05 -0.14; C 3.57 -2.44 0.16; H 3.72 -2.41 1.25; H 4.25 -1.69 -0.29; H 3.82 -3.43 -0.22; O 1.81 -0.89 0.29; C -1.62 0.85 -0.17; O -2.63 1.38 -0.27; O 0.85 1.63 0.92; H 1.75 1.32 1.13; H 0.70 1.36 -0.46"}], "lowest_complexes_found": [{"what": "the reactants' complex", "enthalpy_over_the_free_reactants_at_298_K_kJ_mol": {"ωB97M-V": -123.9, "PW6B95-D3(BJ)": -119.2, "PBE0-D3(BJ)": -121.9, "r²SCAN-D4": -125.3, "range": "6.1 kJ/mol, 5% of their mean size", "signs": "agree"}, "entropy_at_298_K_J_mol_K": -144.2, "parting": ["O–H 0.97 Å, order 0.94"], "forming": ["Ir–O 2.13 Å, order 0.42", "Ir–H 2.49 Å, order 0.00"], "charge_on_the_first_reactants_atoms_e": -0.24}]}], "rates": {"°C": [100, 200, 300, 400], "log10_rate_constant_cm3_per_molecule_and_s": {"ωB97M-V": [-9.3, -9.5, -10.0, -10.4], "PW6B95-D3(BJ)": [-9.3, -9.6, -10.1, -10.5], "PBE0-D3(BJ)": [-9.3, -9.3, -9.5, -9.9], "r²SCAN-D4": [-9.3, -9.2, -9.2, -9.2], "range": [0.0, 0.4, 0.9, 1.3]}, "ωB97M-V_log10_chance_per_collision": [0.0, -0.3, -0.8, -1.2], "ωB97M-V_limited_at_300_°C_by": "a saddle", "ωB97M-V_tunnelling_factor_at_the_highest_saddle": [1.0, 1.0, 1.0, 1.0]}, "doubts": ["A single product has to lose its energy in collisions, so at a reactor's low pressure the rate can be far lower, or the product may fall apart in another way.", "Some of these results are doubtful; see the notes after them."], "notes_on_the_results": {"doubts": ["Its highest saddle lies below the free reactants in electronic energy, where transition-state theory overstates the rate. No barrier was sought on the way into the complex before it."]}, "run_times": ["search over shapes, conformers and spins, with the learned potential OrbMol-v2, 3 runs (3 to 20 atoms): 13 to 89 s each on 4 vCPUs (AMD EPYC, Intel Xeon).", "ωB97X-D3(BJ) relaxations and vibrations, and single points in four functionals, in PySCF (17 atoms): 4,318 s on 8 vCPUs (AMD EPYC).", "ωB97X-D3(BJ) relaxations and vibrations, and single points in four functionals, in PySCF (3 atoms): 18 s on 4 vCPUs (AMD EPYC).", "ωB97X-D3(BJ) relaxations and vibrations, and single points in four functionals, in PySCF (20 atoms): 2,019 s on 16 vCPUs (AMD EPYC).", "search for a reaction's path, with the learned potential OrbMol-v2 (20 atoms): 647 s on 16 vCPUs (AMD EPYC).", "ωB97X-D3(BJ) saddle search and vibrations, and single points in four functionals, in PySCF (20 atoms): 1,165 s on 16 vCPUs (AMD EPYC).", "ωB97X-D3(BJ) relaxation of a complex, its vibrations, and single points in four functionals, in PySCF (20 atoms): 1,563 s on 16 vCPUs (Intel Xeon)."]}